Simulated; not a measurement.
{"reaction": "Co(CH2CHCH2)(CO)2 + N2H4 → Co(CH2CHCH2)(NH2)2(CO)2", "what": "Oxidative addition in the gas: the metal inserts into the N–NH2 bond of N2H4.", "abbreviations": {"CH2CHCH2": "allyl"}, "about": "One reaction of two uncharged molecules in the gas. The first is a precursor for atomic layer or chemical vapour deposition, a fragment of one or the product of its earlier exchanges, and the other a co-reactant, etchant, by-product or radical that it may meet. Such reactions run where doses overlap, and are only analogues of those on a surface. The reaction was listed by rule, so the same pair may react faster in another way, and its molecules may never have been made. Each is taken as a monomer, though some, such as BH3 and many of Al's, dimerise. Formulas show which atoms are joined, and no multiple bonds.", "method": {"program": "PySCF 2.15.1, in Gaussian basis sets with density fitting. Elements beyond Kr have scalar-relativistic core potentials, and lighter ones no relativity.", "search": "The learned potential OrbMol-v2 searched each molecule's shapes, conformers and spins. It sought the path from random guesses with the bonds half made, and by drawing the free molecules together, and followed each saddle down on both sides. Isomers of one complex are taken to interconvert freely.", "structures": "The lowest few forms of each molecule and the lowest path's saddles were relaxed in ωB97X-D3(BJ), in def2-TZVP with def2-SVP on C and H. So were that path's intermediates, and the reactants' complex and the deepest one where the potential binds them by over 34 kJ/mol, in one whole spin. That functional also gave the harmonic vibrations (by finite differences), the dipoles, the Mayer bond orders and the Hirshfeld charges, whose free atoms are spherical, spin-restricted Hartree–Fock ones.", "energies": "Single points on those structures in def2-TZVPD, with no counterpoise correction. ωB97M-V is the main method, and each molecule has the spin that is lowest in it. Open shells are unrestricted, and so is a singlet saddle, pair's complex or molecule with a partly filled d shell, where ωB97X-D3(BJ) finds that lower. Those states were tested for stability only in that functional, from which the others start. The d⁰ molecules of Cr, Ru and Os were tested too, unless a doubt says otherwise, but are taken as open shells only where all four functionals prefer that by 8 kJ/mol or more, since exact exchange favours it. Other singlet molecules are restricted and untested. r²SCAN has no exact exchange, and usually puts barriers too low. Spin–orbit coupling is left out, but for the levels of free O, OH and halogen atoms, which are from separate first-order PBE0 runs in our DFT code.", "CCSD(T)": "On restricted Hartree–Fock orbitals with a frozen core, in def2-TZVPP, plus MP2's change on going to def2-QZVPP. It isn't extrapolated to a complete basis. Transition metals' outer s and p shells, and the d shells of Ga to Br and In to I, are correlated in these valence bases with no counterpoise correction, which overbinds their saddles and complexes (by up to 26 kJ/mol, or 39%, in a few tests in MP2).", "thermal_terms": "Ideal gases at 1 bar, of rigid rotors with unscaled harmonic vibrations, each in one conformer. The entropy of modes under about 100 cm⁻¹ is damped by Grimme's formula. All the methods share these terms."}, "known_errors": ["Against measurements on small molecules, ωB97M-V missed three of our five marks. Its reaction enthalpies are off by 7 kJ/mol on average (8%) in 27 cases with no transition metal, which passed, and by 20 (24%) in 14 with one, which missed. Its 16 rates of abstraction are off threefold on average, which passed. Its 12 other rates are off twentyfold, and their changes between like cases by 106%, which missed. The worst are its only two of transition metals: Ti(NMe2)4 with NH3 is ten million times too slow, for no known reason, and Fe(CO)4 with H2, which changes spin, 20,000 times too fast. Its 20 activation energies are off by 7 kJ/mol (42%), which missed. In that order CCSD(T), which lacks that Ti case, is off by 6%, 16%, elevenfold, eightfold and 21%. Four more cases have no calculated rate. Nearly all the rates are of silanes and germanes, and none is of Mo, W, Ru, Rh or Ir, nor of an exchange between centres, a silylation, an addition to an oxo or a transfer of O.", "In 47 random cases with a rate, most of them small, a separate search from other random starts gave one over ten times higher in 1 (2%), by 300,000 times, and over ten times lower in 2.", "DFT refines only the potential's lowest saddle for a stage, unless that fails. "], "molecules": {"Co(CH2CHCH2)(CO)2": {"spin": "singlet", "charges_e": ["Co -0.01"], "dipole_D": 2.02, "symmetry_number": 1}, "N2H4": {"spin": "singlet", "reacting_bonds": ["N–N 1.42 Å, order 1.08"], "charges_e": ["N -0.23"], "dipole_D": 2.04, "symmetry_number": 2}, "Co(CH2CHCH2)(NH2)2(CO)2": {"search": "This form is from a further search, which made its ligands change places. It's 20 kJ/mol under the first search's in ωB97M-V, from which the path was sought.", "spin": "singlet", "reacting_bonds": ["Co–N 1.98 Å, order 0.88", "Co–N 1.97 Å, order 0.96"], "charges_e": ["Co +0.12"], "dipole_D": 0.47, "symmetry_number": 1}}, "the_parted_bond_in_the_product": "N–N 3.95 Å, order 0.06", "reaction_enthalpy_at_298_K_kJ_mol": {"ωB97M-V": -4.2, "PW6B95-D3(BJ)": 8.5, "PBE0-D3(BJ)": 15.1, "r²SCAN-D4": -18.0, "CCSD(T)": -19.5, "range": "34.6 kJ/mol, 265% of their mean size", "signs": "differ"}, "of_which_zero_point_kJ_mol": 0.7, "reaction_entropy_at_298_K_J_mol_K": -168.5, "ωB97M-V_reaction_free_energy_at_1_bar_kJ_mol": {"100 °C": 58.6, "200 °C": 75.0, "300 °C": 90.9, "400 °C": 106.5}, "doubts": ["A single product has to lose its energy in collisions, so at a reactor's low pressure the rate can be far lower, or the product may fall apart in another way.", "Some of these results are doubtful; see the notes after them."], "notes_on_the_results": {"doubts": ["CCSD(T) is unsure for Co(CH2CHCH2)(CO)2, whose T1 diagnostic is 0.052.", "CCSD(T) is unsure for Co(CH2CHCH2)(NH2)2(CO)2, whose T1 diagnostic is 0.049.", "In ωB97X-D3(BJ) Co(CH2CHCH2)(NH2)2(CO)2 has a singlet form at least 122 kJ/mol lower, in which a new C–N bond has formed and a ligand has left the Co, so it may not last.", "The product's values are for its lowest isomer, whose new ligands are 175° apart. The path may end in a higher isomer that has them side by side, and no way between the two was sought."]}, "run_times": ["search over shapes, conformers and spins, with the learned potential OrbMol-v2, 3 runs (6 to 19 atoms): 16 to 304 s each on 4 vCPUs (AMD EPYC).", "ωB97X-D3(BJ) relaxations and vibrations, and single points in four functionals, in PySCF (13 atoms): 1,079 s on 8 vCPUs (AMD EPYC).", "ωB97X-D3(BJ) relaxations and vibrations, and single points in four functionals, in PySCF (6 atoms): 35 s on 4 vCPUs (AMD EPYC).", "ωB97X-D3(BJ) relaxations and vibrations, and single points in four functionals, in PySCF, 2 runs (19 atoms): 2,372 to 5,822 s each on 16 vCPUs (AMD EPYC).", "search for a reaction's path, with the learned potential OrbMol-v2, 3 runs (19 atoms): 616 to 855 s each on 16 vCPUs (AMD EPYC, Intel Xeon).", "ωB97X-D3(BJ) saddle search and vibrations, and single points in four functionals, in PySCF (19 atoms): 9,647 s on 8 vCPUs (AMD EPYC).", "ωB97X-D3(BJ) relaxation of a complex, its vibrations, and single points in four functionals, in PySCF (19 atoms): 2,216 s on 8 vCPUs (Intel Xeon).", "CCSD(T) in a triple-zeta basis, and MP2 in that and a quadruple-zeta one, in PySCF, 2 runs (19 atoms): 140 to 16,629 s each on 32 vCPUs (AMD EPYC).", "CCSD(T) in a triple-zeta basis, and MP2 in that and a quadruple-zeta one, in PySCF (13 atoms): 3,425 s on 16 vCPUs (AMD EPYC).", "CCSD(T) in a triple-zeta basis, and MP2 in that and a quadruple-zeta one, in PySCF (6 atoms): 22 s on 4 vCPUs (AMD EPYC).", "search for forms with the ligands in other places, with the learned potential OrbMol-v2 (19 atoms): 60 s on 4 vCPUs (AMD EPYC)."]}